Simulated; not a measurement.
{"material": "amorphous Al₄₅Si₄₂La₁₃ oxynitride with 33% N", "family": "silicate, aluminate and oxynitride glasses", "design": {"Al": 45, "Mg": 0, "Sr": 0, "La": 13, "Y": 0, "Sc": 0, "Ta": 0, "Ti": 0, "nitrogen": 33}, "nominal_atomic_percent": {"Al": 18.23, "Si": 17.02, "La": 5.27, "O": 39.85, "N": 19.63}, "method": "One small cell of this glass, which a learned potential quenched from the melt. r²SCAN in the DFT code relaxed the atoms without spin, in a cell whose volume the potential had set, and HSE06 was run on the result. A gap lies between a cell's highest filled and lowest empty levels at Γ, so tail and defect states count. The formation energy is from the elements' crystals and O₂ and N₂ molecules, with no correction. The quench is many orders of magnitude faster than any real melt's, and the glass has no hydrogen or pores, so a deposited film may be denser or lighter. This composition may crystallise, unmix or lose nitrogen when it is really melted.", "check_against_measurements": "None of these values has been checked against measurements.", "atoms_in_the_cell": {"Al": 14, "La": 4, "N": 16, "O": 31, "Si": 14}, "shows_crystalline_order": false, "formation_energy_ev_per_atom": -2.442, "r2scan_gap_ev": 3.438, "hse06_gap_ev": 4.368, "relaxation": {"converged": true, "steps": 7, "energy_change_ev": -0.089, "largest_force_left_ev_per_angstrom": 0.051}, "structure_from_the_learned_potential": {"cubic_cell_side_angstrom": 9.978, "positions_angstrom": {"Al": [[5.222, 6.468, 2.707], [4.812, 9.178, 0.722], [7.163, 7.927, 0.957], [2.965, 4.779, 1.436], [6.644, 1.105, 9.762], [6.084, 0.802, 7.021], [3.202, 8.954, 3.341], [3.297, 8.331, 7.927], [4.993, 6.152, 9.535], [8.553, 3.013, 8.107], [0.122, 5.097, 6.769], [8.784, 3.37, 1.136], [3.803, 2.4, 9.951], [6.626, 7.174, 5.262]], "La": [[7.064, 3.349, 4.917], [3.393, 5.267, 5.156], [1.446, 1.866, 3.03], [9.364, 8.833, 7.939]], "N": [[9.707, 9.018, 5.459], [4.247, 3.884, 8.824], [6.696, 2.432, 8.197], [0.582, 9.706, 9.852], [6.694, 9.705, 1.301], [8.679, 4.242, 9.531], [1.749, 4.187, 7.356], [3.473, 3.004, 1.668], [0.016, 1.856, 8.191], [3.327, 2.928, 4.337], [5.855, 1.977, 3.171], [4.79, 9.235, 7.352], [0.324, 2.318, 1.146], [5.701, 7.837, 9.642], [6.965, 6.611, 2.17], [1.962, 7.783, 4.016]], "O": [[7.562, 0.759, 5.957], [3.284, 0.275, 4.479], [0.828, 6.249, 5.655], [2.065, 4.962, 9.95], [2.261, 1.634, 6.45], [7.178, 8.604, 4.457], [7.513, 2.064, 1.077], [4.965, 1.748, 6.091], [5.572, 4.404, 6.454], [8.903, 3.803, 6.529], [7.071, 9.808, 8.445], [2.259, 1.936, 9.116], [8.329, 0.77, 3.458], [4.372, 5.839, 1.173], [5.043, 4.588, 3.35], [1.842, 8.278, 6.908], [6.894, 7.527, 7.022], [3.588, 6.37, 8.224], [8.322, 7.21, 9.787], [2.333, 9.871, 1.991], [7.642, 5.796, 4.649], [9.621, 6.562, 2.979], [3.124, 8.772, 9.711], [5.026, 6.839, 4.531], [6.472, 5.327, 8.761], [4.846, 0.971, 0.005], [1.442, 7.495, 1.36], [8.427, 4.233, 2.683], [9.17, 6.206, 7.766], [4.428, 8.262, 2.277], [2.075, 5.368, 2.849]], "Si": [[8.214, 5.75, 9.028], [1.537, 2.464, 7.633], [7.018, 1.032, 2.384], [1.227, 6.789, 2.822], [1.795, 8.941, 0.718], [2.813, 4.861, 8.549], [3.539, 1.603, 5.383], [5.751, 3.895, 7.988], [4.522, 3.02, 3.038], [1.036, 7.908, 5.464], [6.06, 8.45, 8.081], [8.16, 5.84, 3.06], [8.264, 9.713, 4.84], [0.656, 1.418, 9.757]]}}, "structure_relaxed_by_dft": {"cubic_cell_side_angstrom": 9.978, "positions_angstrom": {"Al": [[5.228, 6.455, 2.709], [4.803, 9.166, 0.722], [7.148, 7.903, 0.958], [2.927, 4.79, 1.421], [6.641, 1.097, 9.772], [6.084, 0.785, 7.015], [3.226, 8.965, 3.349], [3.289, 8.349, 7.906], [4.995, 6.115, 9.539], [8.562, 3.03, 8.104], [0.125, 5.118, 6.764], [8.798, 3.372, 1.147], [3.799, 2.405, 9.964], [6.632, 7.17, 5.256]], "La": [[7.046, 3.324, 4.923], [3.422, 5.263, 5.178], [1.453, 1.864, 3.045], [9.335, 8.823, 7.918]], "N": [[9.685, 9.002, 5.452], [4.26, 3.906, 8.86], [6.708, 2.434, 8.196], [0.594, 9.713, 9.832], [6.683, 9.694, 1.293], [8.723, 4.246, 9.532], [1.752, 4.188, 7.346], [3.454, 3.021, 1.669], [0.013, 1.858, 8.19], [3.334, 2.928, 4.345], [5.849, 1.981, 3.159], [4.787, 9.234, 7.344], [0.333, 2.31, 1.155], [5.681, 7.815, 9.642], [6.969, 6.585, 2.174], [1.961, 7.808, 4.006]], "O": [[7.564, 0.727, 5.962], [3.289, 0.292, 4.48], [0.847, 6.255, 5.653], [2.036, 4.979, 9.926], [2.268, 1.633, 6.455], [7.154, 8.598, 4.432], [7.535, 2.045, 1.076], [4.978, 1.755, 6.095], [5.571, 4.416, 6.471], [8.927, 3.806, 6.519], [7.059, 9.808, 8.447], [2.258, 1.96, 9.116], [8.304, 0.776, 3.467], [4.356, 5.826, 1.177], [5.044, 4.583, 3.372], [1.824, 8.296, 6.903], [6.9, 7.551, 7.018], [3.584, 6.363, 8.205], [8.323, 7.215, 9.792], [2.364, 9.874, 1.976], [7.648, 5.779, 4.655], [9.615, 6.574, 2.985], [3.119, 8.762, 9.704], [5.023, 6.829, 4.533], [6.488, 5.32, 8.768], [4.836, 0.975, 0.011], [1.431, 7.504, 1.353], [8.445, 4.218, 2.71], [9.191, 6.224, 7.774], [4.433, 8.253, 2.282], [2.053, 5.385, 2.838]], "Si": [[8.246, 5.756, 9.043], [1.537, 2.467, 7.631], [7.012, 1.023, 2.381], [1.22, 6.81, 2.818], [1.795, 8.95, 0.715], [2.811, 4.861, 8.54], [3.55, 1.607, 5.389], [5.759, 3.898, 8.001], [4.512, 3.025, 3.03], [1.033, 7.92, 5.449], [6.049, 8.442, 8.09], [8.16, 5.829, 3.072], [8.242, 9.698, 4.825], [0.662, 1.424, 9.754]]}}, "run_times": ["a learned potential's quench at 7 K/ps in LAMMPS, 4 melts to a run, 4 runs (400 to 402 atoms): 3,031 to 3,490 s each on 4 vCPUs (Intel Xeon).", "a learned potential's quench of 6 small cells in LAMMPS (79 atoms): 209 s on 4 vCPUs (AMD EPYC).", "r²SCAN relaxation, 6 runs (79 to 81 atoms): 18 to 94 s each on 16 vCPUs (AMD EPYC).", "r²SCAN single point, 6 runs (79 to 81 atoms): 7 to 16 s each on 16 vCPUs (AMD EPYC, Intel Xeon).", "HSE06 single point, 6 runs (79 to 81 atoms): 17 to 24 s each on 16 vCPUs (AMD EPYC, Intel Xeon)."]}